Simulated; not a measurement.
{"reaction": "Si(CH3)3(N(CH3)2) + BH3 → SiH(CH3)3 + BH2N(CH3)2", "what": "Exchange of ligands in the gas: N(CH3)2 on Si changes places with H on the B of BH3.", "about": "One reaction of two uncharged molecules in the gas. The first is a precursor for atomic layer or chemical vapour deposition, a fragment of one or the product of its earlier exchanges, and the other a co-reactant, etchant, by-product or radical that it may meet. Such reactions run where doses overlap, and are only analogues of those on a surface. The reaction was listed by rule, so the same pair may react faster in another way, and its molecules may never have been made. Each is taken as a monomer, though some, such as BH3 and many of Al's, dimerise. Formulas show which atoms are joined, and no multiple bonds.", "method": {"program": "PySCF 2.15.1, in Gaussian basis sets with density fitting. Elements beyond Kr have scalar-relativistic core potentials, and lighter ones no relativity.", "search": "The learned potential OrbMol-v2 searched each molecule's shapes, conformers and spins. It sought the path from random guesses with the bonds half made, and by drawing the free molecules together, and followed each saddle down on both sides. Isomers of one complex are taken to interconvert freely.", "structures": "The lowest few forms of each molecule and the lowest path's saddles were relaxed in ωB97X-D3(BJ), in def2-TZVP with def2-SVP on C and H. So were that path's intermediates, and the reactants' complex and the deepest one where the potential binds them by over 34 kJ/mol, in one whole spin. That functional also gave the harmonic vibrations (by finite differences), the dipoles, the Mayer bond orders and the Hirshfeld charges, whose free atoms are spherical, spin-restricted Hartree–Fock ones.", "energies": "Single points on those structures in def2-TZVPD, with no counterpoise correction. ωB97M-V is the main method, and each molecule has the spin that is lowest in it. Open shells are unrestricted, and so is a singlet saddle, pair's complex or molecule with a partly filled d shell, where ωB97X-D3(BJ) finds that lower. Those states were tested for stability only in that functional, from which the others start. The d⁰ molecules of Cr, Ru and Os were tested too, unless a doubt says otherwise, but are taken as open shells only where all four functionals prefer that by 8 kJ/mol or more, since exact exchange favours it. Other singlet molecules are restricted and untested. r²SCAN has no exact exchange, and usually puts barriers too low. Spin–orbit coupling is left out, but for the levels of free O, OH and halogen atoms, which are from separate first-order PBE0 runs in our DFT code.", "CCSD(T)": "On restricted Hartree–Fock orbitals with a frozen core, in def2-TZVPP, plus MP2's change on going to def2-QZVPP. It isn't extrapolated to a complete basis. Transition metals' outer s and p shells, and the d shells of Ga to Br and In to I, are correlated in these valence bases with no counterpoise correction, which overbinds their saddles and complexes (by up to 26 kJ/mol, or 39%, in a few tests in MP2).", "thermal_terms": "Ideal gases at 1 bar, of rigid rotors with unscaled harmonic vibrations, each in one conformer. The entropy of modes under about 100 cm⁻¹ is damped by Grimme's formula. All the methods share these terms.", "rates": "Transition-state theory from the free reactants over each saddle, with Eckart's tunnelling. That is in series with their meeting, as hard spheres 5 Å across, and with the products' parting, by detailed balance with such a meeting (or for a single product, with its falling apart at kT/h). They're forward rates, in the limit of high pressure, with any complex in a steady state. An error of 10 kJ/mol changes one eightfold at 300 °C. The shared entropies' error can be tenfold too, and isn't in the spread."}, "known_errors": ["Against measurements on small molecules, ωB97M-V missed three of our five marks. Its reaction enthalpies are off by 7 kJ/mol on average (8%) in 27 cases with no transition metal, which passed, and by 20 (24%) in 14 with one, which missed. Its 16 rates of abstraction are off threefold on average, which passed. Its 12 other rates are off twentyfold, and their changes between like cases by 106%, which missed. The worst are its only two of transition metals: Ti(NMe2)4 with NH3 is ten million times too slow, for no known reason, and Fe(CO)4 with H2, which changes spin, 20,000 times too fast. Its 20 activation energies are off by 7 kJ/mol (42%), which missed. In that order CCSD(T), which lacks that Ti case, is off by 6%, 16%, elevenfold, eightfold and 21%. Four more cases have no calculated rate. Nearly all the rates are of silanes and germanes, and none is of Mo, W, Ru, Rh or Ir, nor of an exchange between centres, a silylation, an addition to an oxo or a transfer of O.", "In 47 random cases with a rate, most of them small, a separate search from other random starts gave one over ten times higher in 1 (2%), by 300,000 times, and over ten times lower in 2.", "DFT refines only the potential's lowest saddle for a stage, unless that fails. "], "molecules": {"Si(CH3)3(N(CH3)2)": {"spin": "singlet", "reacting_bonds": ["Si–N 1.74 Å, order 1.07"], "charges_e": ["Si +0.41"], "dipole_D": 0.31, "symmetry_number": 1}, "BH3": {"spin": "singlet", "reacting_bonds": ["B–H 1.20 Å, order 0.98"], "charges_e": ["B +0.18"], "dipole_D": 0.0, "symmetry_number": 6}, "SiH(CH3)3": {"spin": "singlet", "reacting_bonds": ["Si–H 1.49 Å, order 0.94"], "charges_e": ["Si +0.36"], "dipole_D": 0.64, "symmetry_number": 3}, "BH2N(CH3)2": {"spin": "singlet", "reacting_bonds": ["B–N 1.39 Å, order 1.45"], "charges_e": ["B +0.10"], "dipole_D": 2.03, "symmetry_number": 2}}, "reaction_enthalpy_at_298_K_kJ_mol": {"ωB97M-V": -109.8, "PW6B95-D3(BJ)": -118.3, "PBE0-D3(BJ)": -116.8, "r²SCAN-D4": -116.2, "CCSD(T)": -109.7, "range": "8.6 kJ/mol, 8% of their mean size", "signs": "agree"}, "of_which_zero_point_kJ_mol": 11.4, "reaction_entropy_at_298_K_J_mol_K": 1.2, "ωB97M-V_reaction_free_energy_at_1_bar_kJ_mol": {"100 °C": -110.7, "200 °C": -111.3, "300 °C": -111.9, "400 °C": -112.5}, "paths": [{"whole_spin": "singlet", "tries": 128, "path": "The lowest found. A lower one may exist.", "stages": [{"imaginary_mode_cm-1": "153i", "enthalpy_over_the_free_reactants_at_298_K_kJ_mol": {"ωB97M-V": -34.2, "PW6B95-D3(BJ)": -44.7, "PBE0-D3(BJ)": -50.3, "r²SCAN-D4": -45.8, "CCSD(T)": -28.1, "range": "22.2 kJ/mol, 55% of their mean size", "signs": "agree"}, "of_which_zero_point_kJ_mol": 19.8, "entropy_at_298_K_J_mol_K": -174.5, "parting": ["Si–N 2.45 Å, order 0.21", "B–H 1.35 Å, order 0.42"], "forming": ["Si–H 1.59 Å, order 0.51", "B–N 1.51 Å, order 0.90"], "other_bonds_between_the_two": ["Si–B 2.35 Å, order 0.25"], "charge_on_the_first_reactants_atoms_e": 0.16, "structure_Å": "C 0.00 0.00 0.00; H 0.65 0.87 -0.19; H -0.97 0.18 -0.49; H -0.19 -0.06 1.09; N 0.61 -1.22 -0.51; C 1.90 -1.46 0.09; H 2.60 -0.63 -0.13; H 1.84 -1.55 1.20; H 2.34 -2.39 -0.29; Si 0.01 -1.79 -2.82; C -0.27 0.01 -3.19; H -0.12 0.15 -4.27; H -1.30 0.32 -2.96; H 0.42 0.67 -2.65; C -0.97 -2.77 -4.10; H -2.03 -2.49 -4.10; H -0.90 -3.85 -3.91; H -0.58 -2.58 -5.12; C 1.78 -2.36 -3.02; H 2.49 -1.65 -2.59; H 1.94 -3.35 -2.58; H 1.97 -2.44 -4.11; B -0.33 -2.40 -0.58; H -1.05 -2.23 -1.71; H -1.31 -2.41 0.13; H 0.22 -3.47 -0.70"}], "lowest_complexes_found": [{"what": "the reactants' complex", "enthalpy_over_the_free_reactants_at_298_K_kJ_mol": {"ωB97M-V": -141.6, "PW6B95-D3(BJ)": -141.3, "PBE0-D3(BJ)": -146.9, "r²SCAN-D4": -144.9, "range": "5.6 kJ/mol, 4% of their mean size", "signs": "agree"}, "entropy_at_298_K_J_mol_K": -175.2, "parting": ["Si–N 1.83 Å, order 0.83", "B–H 1.22 Å, order 0.94"], "forming": ["Si–H 2.87 Å, order 0.00", "B–N 1.64 Å, order 0.69"], "charge_on_the_first_reactants_atoms_e": 0.39}]}], "rates": {"°C": [100, 200, 300, 400], "log10_rate_constant_cm3_per_molecule_and_s": {"ωB97M-V": [-10.7, -11.5, -12.1, -12.4], "PW6B95-D3(BJ)": [-9.5, -10.4, -11.1, -11.6], "PBE0-D3(BJ)": [-9.3, -9.9, -10.6, -11.1], "r²SCAN-D4": [-9.5, -10.3, -11.0, -11.5], "CCSD(T)": [-11.6, -12.2, -12.6, -12.9], "range": [2.3, 2.3, 2.0, 1.8]}, "ωB97M-V_log10_chance_per_collision": [-1.5, -2.4, -2.9, -3.3], "ωB97M-V_limited_at_300_°C_by": "a saddle", "ωB97M-V_tunnelling_factor_at_the_highest_saddle": [1.0, 1.0, 1.0, 1.0]}, "doubts": ["Some of these results are doubtful; see the notes after them."], "notes_on_the_results": {"doubts": ["Its highest saddle lies below the free reactants in electronic energy, where transition-state theory overstates the rate. No barrier was sought on the way into the complex before it."]}, "run_times": ["search over shapes, conformers and spins, with the learned potential OrbMol-v2, 4 runs (4 to 22 atoms): 12 to 74 s each on 4 vCPUs (AMD EPYC, Intel Xeon).", "ωB97X-D3(BJ) relaxations and vibrations, and single points in four functionals, in PySCF (22 atoms): 660 s on 8 vCPUs (AMD EPYC).", "ωB97X-D3(BJ) relaxations and vibrations, and single points in four functionals, in PySCF, 3 runs (4 to 14 atoms): 14 to 255 s each on 4 vCPUs (AMD EPYC).", "search for a reaction's path, with the learned potential OrbMol-v2, 2 runs (26 atoms): 470 to 1,305 s each on 16 vCPUs (AMD EPYC, Intel Xeon).", "ωB97X-D3(BJ) saddle search and vibrations, and single points in four functionals, in PySCF (26 atoms): 1,742 s on 8 vCPUs (AMD EPYC).", "ωB97X-D3(BJ) relaxation of a complex, its vibrations, and single points in four functionals, in PySCF (26 atoms): 1,459 s on 8 vCPUs (Intel Xeon).", "CCSD(T) in a triple-zeta basis, and MP2 in that and a quadruple-zeta one, in PySCF, 2 runs (22 to 26 atoms): 2,165 to 5,564 s each on 32 vCPUs (AMD EPYC).", "CCSD(T) in a triple-zeta basis, and MP2 in that and a quadruple-zeta one, in PySCF (4 atoms): 5 s on 4 vCPUs (AMD EPYC).", "CCSD(T) in a triple-zeta basis, and MP2 in that and a quadruple-zeta one, in PySCF, 2 runs (12 to 14 atoms): 326 to 525 s each on 8 vCPUs (Intel Xeon)."]}